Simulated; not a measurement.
{"formula": "W3Te4", "space_group": "R-3", "property": "Bader charges", "method": {"name": "r²SCAN+rVV10, with Bader's analysis of the density", "program": "our DFT code", "known_error": "In our tests on over 100 crystals, our DFT code's and VASP's mean charges of an element differed by 0.01 e in the median, and by about 0.3 e at most, in perchlorates, where our DFT code's match a calculation with all the electrons."}, "notes": ["Sites are numbered by element in the order of the structure's list, and are given only where an element's atoms differ by 0.05 e or more.", "A Bader charge is not an oxidation state: in a salt it's usually smaller, and in an alloy it also counts how the atoms share the space.", "Our own script averages the atoms' charges, and gives any maximum of the density on a bond between two like atoms of a non-metal or metalloid to those atoms.", "Electrons between the atoms, as in an electride, count as an atom's unless the density has a maximum there.", "The values leave out spin–orbit coupling."], "values": {"mean_charges_e": {"W": 0.59, "Te": -0.44}, "charges_of_unlike_sites_e": {"Te1": -0.36, "Te2": -0.47}, "mean_basin_volumes_Å3": {"W": 15.8, "Te": 33.1}}, "structure": {"cell": {"a": 10.297, "c": 11.748}, "sites": [["W", "18f", 0.0145, 0.1561, 0.4032], ["Te", "6c", 0, 0, 0.2087], ["Te", "18f", 0.0035, 0.3695, 0.2535]], "relaxed_in": "r²SCAN+rVV10", "starting_structure": "a guess, made by putting other elements into another crystal's structure, and relaxing or resizing it with learned potentials"}, "ground_state": {"method": "r²SCAN+rVV10", "program": "our DFT code", "energy_above_hull_meV_per_atom": 43, "magnetic_order": "none"}, "run_times": {"this_property": ["Our DFT code, r²SCAN+rVV10 single point with Bader charges (14 atoms, 250 k-points): 22 s on 16 vCPUs (AMD EPYC)."]}}